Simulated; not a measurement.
{"series": "Pairs of an interstitial H with a defect on a site of Si in β-Si3N4, at the charge +1", "what_changes": "the partner", "about": "These values are gathered from the members' own records, and the series may have further members that aren't given here. A pair of members is compared in the methods that have both. The methods disagree on it if two put it in opposite orders, each by more than any stated margin, and it's otherwise too close to tell if one is within that margin. Signs are counted likewise. A percentage is null where the mean size is within the margin. Agreement between methods doesn't show that they're right.", "quantities": [{"quantity": "the relaxation volume with the Fermi level tied to the conduction band's edge, in Å³", "methods_and_checks": ["Plane-wave PAW DFT, from supercells' stresses, with each method on its own lattice. Against measurements, and as a share of their mean size, HSE06 missed the volumes of 12 dopants in Si, Ge, GaAs and diamond by 20% on average, the pressure shifts of 16 levels in Si, Ge, GaAs and InP by 19%, and the traceless dipoles of 6 defects in Si and diamond by 26%, with every clear sign right. Most of those levels' shifts are largely the band's own. No other host was checked, and so no oxide or nitride."], "members": [{"member": "C on a site of Si", "HSE06": -0.8, "DD-r²SCAN": -0.7, "r²SCAN": -0.6}, {"member": "Ge on a site of Si", "HSE06": 8.2, "DD-r²SCAN": 8.1, "r²SCAN": 8.3}, {"member": "Ti on a site of Si", "HSE06": 11.0, "DD-r²SCAN": 11.0, "r²SCAN": 11.2}], "agreement": {"margin": 0.7, "all methods": {"on_each_member's_sign": {"agree": 2, "disagree": 0, "too_close_to_tell": 1}, "on_each_pair's_order": {"agree": 3, "disagree": 0}}, "DD-r²SCAN against HSE06": {"on_each_member's_sign": {"agree": 2, "disagree": 0, "too_close_to_tell": 1}, "on_each_pair's_order": {"agree": 3, "disagree": 0}, "mean_difference": 0.0, "mean_absolute_difference_as_percent_of_the_mean_size": 1.0, "mean_absolute_difference_in_changes_between_members_as_percent_of_their_mean_size": 1.7}, "r²SCAN against HSE06": {"on_each_member's_sign": {"agree": 2, "disagree": 0, "too_close_to_tell": 1}, "on_each_pair's_order": {"agree": 3, "disagree": 0}, "mean_difference": 0.167, "mean_absolute_difference_as_percent_of_the_mean_size": 2.5, "mean_absolute_difference_in_changes_between_members_as_percent_of_their_mean_size": 0.8}}}]}